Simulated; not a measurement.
{"formula": "Ba2Au5Zn5", "space_group": "Amm2", "property": "plasma frequency and Fermi velocity", "method": {"name": "r²SCAN", "program": "The DFT code and BoltzTraP2 26.3.1", "known_error": "In our tests on 28 metals, its plasma frequencies missed the measured ones by 13% in the median and were mostly too high, most of all in the magnets Fe and FeSn, at 1.7 and 2.6 times the measured."}, "notes": ["BoltzTraP2 interpolated the bands from 2518 irreducible k-points. The sums over the Fermi surface are at 300 K, without spin–orbit coupling. The plasma frequency is Drude's, unscreened. All electrons are taken to have one mean free path λ, which isn't calculated. Correlations that make electrons heavier are left out."], "values": {"plasma_frequency_eV": 3.66, "rms_fermi_velocity_1e5_m_per_s": 5.07, "resistivity_times_mean_free_path_1e-16_ohm_m2": 20.6, "lowest_plasma_frequency_eV": 3.06, "highest_plasma_frequency_eV": 4.35, "resistivity_times_mean_free_path_along_best_axis_1e-16_ohm_m2": 15.4, "resistivity_times_mean_free_path_along_worst_axis_1e-16_ohm_m2": 27.5}, "structure": {"cell": {"a": 5.454, "b": 10.854, "c": 8.568}, "sites": [["Ba", "2a", 0, 0, 0], ["Ba", "2b", 0.5, 0, 0.3396], ["Au", "2a", 0, 0, 0.608], ["Au", "4d", 0, 0.1869, 0.3791], ["Au", "4e", 0.5, 0.1811, 0.9438], ["Zn", "2b", 0.5, 0, 0.7418], ["Zn", "8f", 0.2526, 0.2052, 0.6624]], "relaxed_in": "r²SCAN", "starting_structure": "a guess, made by putting other elements into another crystal's structure, and relaxing or resizing it with learned potentials"}, "ground_state": {"method": "r²SCAN", "program": "dft", "energy_above_hull_meV_per_atom": 0, "magnetic_order": "none"}, "notes_on_the_results": {"notes": ["The plasma frequency is 4.35 eV along c, 3.45 along a and 3.06 along b, with a root mean square of 3.66. On their own k-mesh, these sums have 0.42 states per eV and atom at the Fermi level.", "The resistivity times λ is 15.4 × 10⁻¹⁶ Ω m² along c, 22.4 along a and 27.5 along b, with a harmonic mean of 20.6."]}, "run_times": {"this_property": ["r²SCAN single point with band energies, 11 runs (12 atoms, 192 k-points): from 24 s (bands at 58 k-points) to 98 s (bands at 943 k-points) on 16 vCPUs (AMD EPYC), summing to 11 min.", "BoltzTraP2, band interpolation and Boltzmann transport, 5 runs (12 atoms, 5 bands): from 5 s (58 irreducible k-points) to 38 s (2,518 irreducible k-points) on 4 vCPUs (AMD EPYC), summing to 65 s.", "Together these used 3.1 vCPU-hours."]}}